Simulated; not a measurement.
{"material": "P6₃/mmc MnTe(0001) on F-43m InAs(111)A", "family": "junctions of semiconductors and insulators", "design": {"substrate": "InAs", "film": "MnTe", "fit": 1}, "method": "One abrupt interface between two stoichiometric slabs in vacuum, at 0 K, with the film strained to the substrate. Indices are on the axes of each space group's standard setting. Each crystal was relaxed beforehand in r²SCAN+rVV10 in VASP. The learned potential PET-MAD ranked its faces and endings, and with D3 chose the arrangement, and but for magnetic metals and some other magnets set the film's thinning and inner displacements and each slab's far face, which DFT holds as they are. r²SCAN+rVV10 in our DFT code (PAW, 480 eV, dipole correction) relaxed up to 6 Å on each side of the interface, and the same atoms of each slab alone, for up to three pairs of endings. The values are those of the pair with the highest work of separation less the cost of its two cuts, which is the potential's less what the bare slabs gain in DFT. Band edges are those of the unstrained bulk crystals in HSE06, plus any spin–orbit shift from r²SCAN in VASP, lined up by the atoms' potentials in each slab's middle, and followed to the interface along any field there.", "check_against_measurements": {"summary": "The valence offsets were compared with published measurements on 103 pairs, whatever face was measured, and the conduction offsets on 40, many of them derived from measured gaps. They were 0.91 and 0.93 eV off (root mean square). Half of the valence offsets were within 0.38 eV, but 19 missed by over 1 eV, and the worst by 3.9 eV. Sorted afterwards, those with a face that is said to be made neutral by a partly filled plane, or with a warning of a field, did no better than predicting no change, and those with a gap of over 6 eV were about 1.2 eV off. The work and the dipole are unchecked. About a fifth of the library was added after this comparison: most of its magnets, ordered alloys and semimetals, every crystal of over 24 atoms, and those with Pr, Nd or a noble gas.", "properties": {"valence offset": {"bar": "missed, with a mean error in a change of 0.92 eV, against a bar of 0.35 and 1.76 for predicting no change", "least_change_taken_as_resolved": "0.95 eV"}, "conduction offset": {"bar": "missed, with a mean error in a change of 0.70 eV, against a bar of 0.35 and 1.42 for predicting no change", "least_change_taken_as_resolved": "0.95 eV"}}}, "known_limit": "Our DFT code often warns that a k-mesh, which is shifted off Γ, lacks the crystal's symmetry. For 107 bulk crystals with that warning, the HSE06 gaps were within 0.1 eV of VASP's. Its effect on the slabs is untested.", "warnings": ["HSE06 can miss a magnet's gap by over 1 eV. It makes those of iron(III)'s and chromium(III)'s oxides too wide, and those of manganese(II)'s compounds too narrow.", "Nothing tests how far the two crystals would react in time, or whether this interface could be grown. Other faces, endings or oxygen contents can give very different values."], "caution": "Some of these results are doubtful; see the notes after them.", "substrate": {"formula": "InAs", "space_group": "F-43m", "lattice_lengths_A": [6.088, 6.088, 6.088], "face": "(111)A", "cells_in_the_ending": 4, "outer_planes_before_relaxing": "As, In₄ at 2.6 Å", "on_the_relaxed_bare_face": "each element's outermost atom lies at a depth of 0.0 Å for As and 1.7 Å for In", "hse06_gap_eV": 0.29, "r2scan_rvv10_gap_without_spin_orbit_coupling_eV": 0.12, "spin_orbit_coupling_included": true, "bare_ionisation_energy_eV": 5.23, "bare_electron_affinity_eV": 4.94}, "film": {"formula": "MnTe", "space_group": "P6_3/mmc", "lattice_lengths_A": [4.113, 4.113, 6.571], "face": "(0001)", "cells_in_the_ending": 2, "outer_planes_before_relaxing": "Te, Mn₂ at 1.6 Å", "on_the_relaxed_bare_face": "each element's outermost atom lies at a depth of 0.0 Å for Te and 1.4 Å for Mn", "space_group_note": "The group is that without the spins. The cell was relaxed in a magnetic order of lower symmetry.", "note": "The lattice lengths are the unstrained crystal's, and the bare levels the strained film's.", "hse06_gap_eV": 1.07, "r2scan_rvv10_gap_without_spin_orbit_coupling_eV": 0.75, "spin_orbit_coupling_included": true, "bare_ionisation_energy_eV": 5.38, "bare_electron_affinity_eV": 4.31}, "fit": "4 cells of MnTe(0001) on 4 of InAs(111)A, with [1-210] along [10-1], in 64.2 Å² and 112 atoms; the film is strained by +4.7% and +4.7% in the plane and −3.0% along its normal", "values": {"valence_offset_eV": 0.82, "conduction_offset_eV": 1.59, "work_of_separation_J_per_m2": 1.07, "shortest_distance_across_A": 2.57, "interface_dipole_eV": 0.97, "alignment": "a broken gap (type III), with the lower conduction edge in InAs and the higher valence edge in MnTe"}, "standard_errors": {"valence_offset_eV": 0.2, "conduction_offset_eV": 0.2, "interface_dipole_eV": 0.2}, "definitions": {"valence_offset_eV": "The film's valence edge less the substrate's.", "conduction_offset_eV": "The film's conduction edge less the substrate's.", "work_of_separation_J_per_m2": "The energy to part the interface into two relaxed slabs, with the film still strained.", "shortest_distance_across_A": "The shortest distance between an atom of the substrate and one of the film.", "interface_dipole_eV": "How far joining raises the film's levels against the substrate's, from where a common vacuum level puts them.", "standard_errors": "Rough allowances for tied endings, a field in a slab, charge in r²SCAN's bands or a semimetal's gap on the k-mesh. They aren't statistical, and leave out the method's own error."}, "search": ["the learned potential PET-MAD, with D3's dispersion, relaxed 32 placings of 2 pairs of endings, and has a work of separation of 1.05 J/m² for this one", "InAs(111)A is made neutral by a partly filled outer plane, and ends, before relaxing and in 4 cells of its face, in As, In₄ at 2.6 Å", "MnTe(0001) is made neutral by a partly filled outer plane, and ends, before relaxing and in 2 cells of its face, in Te, Mn₂ at 1.6 Å", "the potential has no spin, and was given Mg in place of Mn"], "other_endings": ["in the same DFT with InAs ending in In₃, As₄ at 0.9 Å, which ranks 0.62 J/m² behind: valence offset −0.89 eV, conduction offset −0.12 eV, dipole −0.01 eV and work of separation 0.30 J/m², with a bare ionisation energy of 4.50 eV for InAs and Te–In nearest across (its joined cell's furthest atom, of In, moved 0.75 Å; less sure, for charge in r²SCAN's own bands)"], "bonding": "shortest distance across 2.57 Å (Mn–As, the film's atom first); contacts within 1.17 times their covalent radii and 0.7 Å of both atoms' shortest: Mn–As 4.7 per nm² at 2.57–2.58 Å, Te–In 3.1 per nm² at 2.77 Å", "magnetism": ["bulk MnTe is antiferromagnetic, with 4.3 µB on Mn, which came lowest from 6 collinear starts in VASP's r²SCAN before it was relaxed, by 33 meV for each magnetic atom; longer and non-collinear orders weren't tried, and the real crystal's may differ", "in our DFT code's spheres, which differ from VASP's, its magnetic atoms nearest the interface have 4.3 to 4.4 µB on Mn, against 4.4 µB on Mn at the bare face; inside the slab they have 4.4 µB on Mn", "MnTe's cells are counted as magnetic ones, and its slab's moments needn't cancel", "MnTe's spin–orbit shifts are for one arbitrary direction of its spins", "with spins started as in the bulk, the joined cell has 19.8 µB, and its parts 20.0"], "moments_of_the_structures_atoms_bohr_magnetons": [0.0, 0.0, 0.0, -0.0, -0.0, 0.0, -0.0, -0.0, -0.0, 0.0, 0.0, 0.0, 0.0, 0.0, -0.0, 0.0, 0.0, 0.0, -0.0, -0.0, 0.0, 0.0, 0.0, 0.0, 0.0, 0.0, 0.0, 0.0, 0.0, 0.0, 0.0, 0.0, 0.0, 0.0, 0.0, 0.0, 0.0, 0.0, 0.0, 0.0, 0.0, 0.0, 0.0, 0.0, 0.0, 0.0, 0.0, 0.01, 0.01, 0.0, 0.01, 0.0, 0.01, 0.01, 0.02, -0.03, 0.0, 4.42, 4.49, -0.02, 0.03, -4.42, -4.51, 0.01, 0.0, 4.43, 4.44, -0.0, 0.0, -4.43, -4.43, -0.0, -0.0, 4.42, 4.43, 0.0, -0.0, -4.36, -4.4, -0.0, -0.01, 4.42, 4.3, 0.02, 0.0, 4.42, 4.49, -0.02, 0.03, -4.42, -4.51, 0.01, 0.0, 4.43, 4.44, -0.0, 0.0, -4.43, -4.43, -0.0, -0.0, 4.43, 4.43, 0.0, -0.0, -4.47, -4.38, 0.0, 0.01, 4.3, 4.31, 0.03], "structure": {"cell_A": [[8.609, 0.0, 0.0], [-4.305, 7.456, 0.0], [0.0, 0.0, 61.44]], "symbols": "As As As In In In In As As As As In In In In As As As As In In In In As As As As In In In In As As As As In In In In As As As As In In In In As As As As In In In In As Te Mn Mn Te Te Mn Mn Te Te Mn Mn Te Te Mn Mn Te Te Mn Mn Te Te Mn Mn Te Te Mn Mn Te Te Mn Mn Te Te Mn Mn Te Te Mn Mn Te Te Mn Mn Te Te Mn Mn Te Te Mn Mn Te Te Mn Mn Te", "substrate_atoms": 56, "positions_from_the_learned_potential_A": [[2.1, 6.25, 6.8], [4.31, 2.42, 6.8], [-2.09, 6.24, 6.8], [4.31, 6.98, 7.96], [6.05, 3.96, 7.96], [0.0, 7.45, 7.96], [2.57, 3.97, 7.97], [0.0, 0.02, 10.56], [-2.14, 3.71, 10.56], [0.0, 7.45, 10.59], [2.14, 3.71, 10.56], [2.17, 1.23, 11.44], [-0.0, 4.98, 11.45], [6.44, 1.23, 11.44], [4.3, 4.97, 11.45], [2.15, 1.24, 14.08], [-0.0, 4.97, 14.08], [6.46, 1.24, 14.08], [4.3, 4.97, 14.08], [4.3, 2.49, 14.96], [2.15, 6.21, 14.96], [0.0, 2.49, 14.96], [-2.15, 6.21, 14.96], [4.3, 2.49, 17.59], [2.15, 6.21, 17.59], [0.0, 2.49, 17.59], [-2.15, 6.21, 17.59], [-2.15, 3.73, 18.47], [4.3, 7.46, 18.47], [2.15, 3.73, 18.47], [-0.0, 7.46, 18.47], [-2.15, 3.73, 21.11], [4.3, 7.46, 21.11], [2.15, 3.73, 21.11], [-0.0, 7.46, 21.11], [0.0, 4.97, 21.99], [2.15, 1.24, 21.99], [4.3, 4.97, 21.99], [6.46, 1.24, 21.99], [0.0, 4.97, 24.62], [2.15, 1.24, 24.62], [4.3, 4.97, 24.62], [6.46, 1.24, 24.62], [2.14, 6.2, 25.48], [4.3, 2.49, 25.46], [-2.14, 6.21, 25.47], [0.0, 2.5, 25.49], [2.12, 6.12, 28.16], [4.27, 2.53, 28.09], [-2.09, 6.2, 28.14], [0.06, 2.58, 28.16], [8.6, 0.02, 28.46], [6.42, 3.69, 29.0], [4.35, 0.08, 28.98], [2.23, 3.69, 29.31], [2.05, 3.64, 31.83], [-1.84, 6.16, 54.64], [6.22, 1.5, 52.66], [4.84, 4.8, 53.19], [2.09, 3.88, 51.51], [-2.14, 3.84, 50.99], [6.56, 1.29, 49.48], [4.18, 5.16, 49.66], [2.15, 6.33, 47.85], [-2.16, 6.33, 47.85], [6.45, 1.36, 46.26], [4.3, 5.08, 46.26], [2.15, 3.84, 44.66], [-2.16, 3.84, 44.66], [6.45, 1.36, 43.07], [4.3, 5.08, 43.07], [2.15, 6.33, 41.48], [-2.16, 6.33, 41.48], [6.45, 1.36, 39.88], [4.3, 5.08, 39.88], [2.15, 3.84, 38.29], [-2.16, 3.84, 38.29], [6.52, 1.33, 36.61], [4.32, 5.18, 36.55], [2.19, 6.35, 34.86], [-2.21, 6.35, 34.82], [6.28, 1.5, 33.31], [4.02, 4.68, 33.14], [-2.23, 3.89, 31.76], [4.62, 2.44, 54.64], [-0.24, 5.23, 52.66], [2.68, 1.07, 53.19], [-0.06, 0.15, 51.51], [4.32, 0.11, 50.99], [0.11, 5.02, 49.48], [2.03, 1.43, 49.66], [-0.01, 2.6, 47.85], [4.3, 2.6, 47.85], [-0.01, 5.08, 46.26], [2.15, 1.36, 46.26], [-0.01, 0.11, 44.66], [4.3, 0.11, 44.66], [-0.01, 5.08, 43.07], [2.15, 1.36, 43.07], [-0.01, 2.6, 41.48], [4.3, 2.6, 41.48], [-0.01, 5.08, 39.88], [2.15, 1.36, 39.88], [-0.01, 0.11, 38.29], [4.3, 0.11, 38.29], [-0.04, 5.11, 36.47], [2.08, 1.27, 36.56], [-0.02, 2.53, 34.89], [4.29, 2.58, 35.1], [0.12, 4.94, 32.97], [2.39, 1.45, 33.18], [4.41, 0.04, 31.74]], "relaxed_positions_A": [[2.1, 6.25, 6.8], [4.31, 2.42, 6.8], [-2.09, 6.24, 6.8], [4.31, 6.98, 7.96], [6.05, 3.96, 7.96], [0.0, 7.45, 7.96], [2.57, 3.97, 7.97], [0.0, 0.02, 10.56], [-2.14, 3.71, 10.56], [0.0, 7.45, 10.59], [2.14, 3.71, 10.56], [2.17, 1.23, 11.44], [-0.0, 4.98, 11.45], [6.44, 1.23, 11.44], [4.3, 4.97, 11.45], [2.15, 1.24, 14.08], [0.0, 4.97, 14.08], [6.46, 1.24, 14.08], [4.3, 4.97, 14.08], [4.3, 2.49, 14.96], [2.15, 6.21, 14.96], [0.0, 2.49, 14.96], [-2.15, 6.21, 14.96], [4.3, 2.49, 17.59], [2.15, 6.21, 17.59], [0.0, 2.49, 17.59], [-2.15, 6.21, 17.59], [-2.15, 3.73, 18.47], [4.3, 7.46, 18.47], [2.15, 3.73, 18.47], [0.0, 7.46, 18.47], [-2.15, 3.73, 21.11], [4.3, 7.46, 21.11], [2.15, 3.73, 21.11], [0.0, 7.46, 21.11], [0.0, 4.97, 21.99], [2.15, 1.24, 21.99], [4.3, 4.97, 21.99], [6.46, 1.24, 21.99], [0.0, 4.97, 24.62], [2.15, 1.24, 24.62], [4.3, 4.97, 24.62], [6.46, 1.24, 24.62], [2.15, 6.2, 25.52], [4.3, 2.49, 25.49], [-2.15, 6.21, 25.51], [0.0, 2.49, 25.52], [2.11, 6.12, 28.18], [4.25, 2.54, 28.12], [-2.08, 6.19, 28.17], [0.05, 2.58, 28.19], [8.6, 0.01, 28.52], [6.41, 3.67, 29.05], [4.35, 0.09, 29.03], [2.22, 3.69, 29.39], [2.05, 3.65, 31.94], [-1.84, 6.16, 54.39], [6.22, 1.5, 52.41], [4.83, 4.8, 52.93], [2.09, 3.88, 51.26], [-2.14, 3.84, 50.74], [6.56, 1.29, 49.23], [4.18, 5.16, 49.41], [2.14, 6.33, 47.6], [-2.16, 6.33, 47.6], [6.45, 1.36, 46.0], [4.3, 5.08, 46.0], [2.14, 3.84, 44.41], [-2.16, 3.84, 44.41], [6.45, 1.36, 42.81], [4.3, 5.08, 42.81], [2.14, 6.33, 41.22], [-2.16, 6.33, 41.22], [6.45, 1.36, 39.63], [4.3, 5.08, 39.63], [2.14, 3.84, 38.03], [-2.16, 3.84, 38.03], [6.51, 1.33, 36.49], [4.32, 5.17, 36.43], [2.2, 6.34, 34.8], [-2.21, 6.36, 34.76], [6.29, 1.48, 33.36], [4.03, 4.7, 33.19], [-2.23, 3.87, 31.82], [4.62, 2.44, 54.39], [-0.24, 5.23, 52.41], [2.68, 1.07, 52.93], [-0.06, 0.15, 51.26], [4.32, 0.11, 50.74], [0.1, 5.02, 49.23], [2.03, 1.43, 49.41], [-0.01, 2.6, 47.6], [4.3, 2.6, 47.6], [-0.01, 5.08, 46.0], [2.14, 1.36, 46.0], [-0.01, 0.11, 44.41], [4.3, 0.11, 44.41], [-0.01, 5.08, 42.81], [2.14, 1.36, 42.81], [-0.01, 2.6, 41.22], [4.3, 2.6, 41.22], [-0.01, 5.08, 39.63], [2.14, 1.36, 39.63], [-0.01, 0.11, 38.03], [4.3, 0.11, 38.03], [-0.04, 5.11, 36.36], [2.09, 1.28, 36.45], [-0.03, 2.53, 34.82], [4.29, 2.58, 35.03], [0.11, 4.94, 33.02], [2.36, 1.44, 33.24], [4.4, 0.05, 31.8]], "largest_force_eV_per_A": 0.048}, "notes_on_the_results": {"warnings": ["The slab of InAs carries a field, by which its levels are put 0.34 eV lower at the interface than in its middle. The values are less sure for that.", "InAs's bare levels, and so the dipole, are those of its partly filled plane, and may be far from a real surface's. So may the line-up, where the crystals hardly bond.", "r²SCAN all but closes InAs's gap, so its edges are less sure.", "MnTe's bare levels, and so the dipole, are those of its partly filled plane, and may be far from a real surface's. So may the line-up, where the crystals hardly bond.", "In r²SCAN's narrower gaps the two crystals' bands overlap, so charge that passes between them may make the offsets too small.", "Alone, the slab of InAs has rearranged, moving an atom of As by 2.6 Å. Its bare levels are that slab's, and the work is measured against it."]}, "run_times": ["structure search with the learned potential PET-MAD and D3 (112 atoms): 209 s on 16 vCPUs (AMD EPYC).", "r²SCAN+rVV10 potentials and edges of a bulk crystal in our DFT code, 2 runs (2 to 4 atoms): 4 to 6 s each on 16 vCPUs (AMD EPYC).", "HSE06 band edges of a bulk crystal in our DFT code, 2 runs (2 to 4 atoms): 6 to 14 s each on 16 vCPUs (AMD EPYC).", "r²SCAN+rVV10 relaxation of a slab in our DFT code, 5 runs (56 to 112 atoms): 39 to 1,167 s each on 16 vCPUs (AMD EPYC).", "r²SCAN+rVV10 single point of a slab in our DFT code, 2 runs (112 atoms): 394 to 464 s each on 60 vCPUs (Intel Xeon).", "r²SCAN+rVV10 single point of a slab in our DFT code, 3 runs (56 atoms): 53 to 145 s each on 16 vCPUs (AMD EPYC)."]}